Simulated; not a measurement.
{"formula": "FrAgF6", "space_group": "R-3m", "property": "effective masses", "method": {"name": "r²SCAN without spin–orbit coupling or phonons, as the bare bands' conductivity masses, averaged over each edge's carriers at 300 K", "program": "The DFT code and BoltzTraP2 26.3.1"}, "notes": ["A carrier's mass is the harmonic mean over directions.", "The distance to the next band is the least at one k-point, among the states within 0.1 eV of the edge.", "Spin–orbit coupling on its heavy atoms can change the masses markedly.", "Coordinates of k are in the reciprocal axes of the conventional cell.", "The remaining notes are on the crystal's structure and ground state.", "Nearly all the compounds of Fr from which the hull is built are copies of like elements' compounds, so a missing competing phase is likelier than usual.", "In our tests on oxides and fluorides of Cu or Ag that is beyond divalent, the gap in r²SCAN was typically 45 to 65% narrower than HSE06's, which may itself be too wide.", "With spin–orbit coupling a gap in r²SCAN is usually too narrow, so it needn't be nearer the real one than the gap without."], "caution": "Some of these results are doubtful; see the notes after them.", "values": {"electron_mass_mₑ": 3.5, "electron_masses_by_direction_mₑ": {"in the ab plane": 2.7, "along c": 10}, "electron_density_of_states_mass_mₑ": 8.2, "effective_density_of_conduction_states_at_300_K_per_cm3": 5.9e+20, "conduction_bottom_at": "zone-boundary point k = (0.5, 0.5, 0)", "distance_to_the_next_conduction_band_eV": 0.0, "hole_mass_mₑ": 5.4, "hole_masses_by_direction_mₑ": {"in the ab plane": 10, "along c": 2.8}, "hole_density_of_states_mass_mₑ": 15, "effective_density_of_valence_states_at_300_K_per_cm3": 1.5e+21, "valence_top_at": "zone-boundary point k = (0, 1, 0.5)", "distance_to_the_next_valence_band_eV": 0.0}, "structure": {"cell": {"a": 8.049, "c": 8.114}, "sites": [["Fr", "3a", 0, 0, 0], ["Ag", "3b", 0, 0, 0.5], ["F", "18h", 0.11, 0.89, 0.6368]], "relaxed_in": "r²SCAN", "starting_structure": "a guess, made by putting other elements into another crystal's structure, with its cell estimated from like compounds, by learned potentials and a fit to DFT's volumes"}, "ground_state": {"method": "r²SCAN", "program": "dft", "energy_above_hull_meV_per_atom": 0, "magnetic_order": "none"}, "notes_on_the_results": {"on_the_method": {"known_error": "We have no test on bands as narrow as its electrons' and holes', whose masses depend strongly on the functional, and whose real carriers often hop as small polarons."}}, "run_times": {"this_property": ["r²SCAN single point with band energies (8 atoms, 80 k-points, bands at 47 k-points): 12 s on 4 vCPUs (Intel Xeon).", "r²SCAN single point with band energies, 4 runs (8 atoms, 80 k-points): from 6 s (bands at 320 k-points) to 18 s (bands at 263 k-points) on 16 vCPUs, summing to 46 s.", "BoltzTraP2, band interpolation and Boltzmann transport (8 atoms, 8 bands, 547 irreducible k-points): 7 s on 4 vCPUs (AMD EPYC).", "Together these used 14 vCPU-minutes."]}}